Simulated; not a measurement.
{"series": "Thermal ALD on Rh(211) from Rh(hfac)(CO)2", "what_changes": "the co-reactant", "about": "These values are gathered from the members' own records, and the series may have further members that aren't given here. A pair of members is compared in the methods that have both. The methods disagree on it if two put it in opposite orders, each by more than any stated margin, and it's otherwise too close to tell if one is within that margin. Signs are counted likewise. A percentage is null where the mean size is within the margin. Agreement between methods doesn't show that they're right.", "quantities": [{"quantity": "the lowest temperature at which the film grows, limited or not, in K", "methods_and_checks": ["Our own mean-field simulations of thermal ALD on one face of the film, every 25 °C from 50 to 650 °C, with rate constants from plane-wave DFT: rev-vdW-DF2's structures and vibrations, and each functional's single points. Doses are 10 Pa of the precursor for 2 s and 100 Pa of each co-reactant for 10 s. optB88-vdW is close kin to rev-vdW-DF2, and RPBE has no dispersion, which can give a molecule a false barrier to landing. The model has only the film's own surface and buries free carbon only where a quantity says so, so it can miss the decomposition that ends a real window. It assumes that by-products never return, so that an uphill cycle can run, that a dose of Si or B limits itself, and that just one layer of a compound film can react in a cycle, and mixes freely. It also assumes that H and a co-reactant's own species don't crowd the precursor's, though in DFT's layers they do. Many windows rest on that, so a note gives rev-vdW-DF2's value with shared crowding where it differs. Each cycle has its own list of steps, whose choice can change a carbon-bearing precursor's growth hundreds of times, and decide whether there is any. A full layer can jam, since a step's products need their whole size in it, which can give a false lack of growth. Growth can be very sensitive to those sizes: making one residue 7% smaller cut one cycle's a hundredfold, and giving fragments that differ only in H their own sizes, in place of one, moved some onsets by over 200 K, in several functionals alike. Growth counts as the film's where it's near its composition, the precursor doesn't go on depositing with its residues, and no one foreign solid stays favoured, with over one atom a nm² of its foreign elements on the face, through all the doses (in unlimited growth, the precursor's) of the last cycle, or of most of the last ones where they swing. One usually is after some dose, so a real film may be impure. Growth doesn't count as self-limited where a longer dose of the precursor, or of a co-reactant with Al or Zn, was found to raise the deposit steeply, to several layers. All four functionals put every checked deposition from a halide, a carbonyl or RuO4 too far uphill, by about half of its enthalpy's mean size, so a lack of growth, or etching, may be false even where they agree. This model missed our pass mark against published processes (70% of each outcome right, and temperatures within 50 K, better than guessing their median and 75% in order). So did an earlier version, whose cases guided its changes. It ran at its own doses, on flat faces, and is fitted to no case, but wasn't built blind to any. Growth counted, self-limited or not, at any temperature that the paper tried, unless one foreign solid stayed favoured. The figures are rev-vdW-DF2's. Its new cases are too few for a pass. Of 6 processes that grew the metal, it grew it in 3, but all of those are just old cases with one more dose. In 6 that grew an oxide or a nitride, it grew no metal, but nothing else either. For 7 precursors, its temperatures of decomposition were a mean 219 K from the published ones (42% of the absolute temperature; +162 K with its sign), or 120 K (23%; +40 K) if their carbon can become graphite, against 85 K for guessing their median. Many of the published ones are only upper bounds, and one is disputed. On the old cases, which are no test of the changes, it grew the metal in 19 of the 24 that did (RPBE in 4, and rev-vdW-DF2 in 2 if every adsorbate crowds every other), and wrongly in 3 of the 11 that didn't. It was off by 78 K (16%; +58 K) in 18 lowest reported temperatures of growth, against 47 K for guessing, and by 267 K (50%; +255 K) in 8 of decomposition, or 126 K (24%; +37 K) with graphite, against 86 K. Temperatures outside 50 to 650 °C count as those ends, and without graphite 9 of the 15 precursors didn't decompose below 650 °C. Most of the processes that grew the metal burn the ligands of Ru, Rh or Ir, and none confirms the model's growth from a chloride, or of a silicide or an aluminide. The model also missed our pass mark on published processes for Co, Cu, Ni, Pt, W and four nitrides, with no silicide or aluminide among them. They were listed beforehand, but the model was then changed after runs on closely related cycles, and a few weren't calculated. In rev-vdW-DF2 it grew the metal in 13 of 15 that did (7 if every adsorbate crowds every other, and 4 in RPBE), though two of those were only a Cu precursor's own decomposition. The count stayed at 13 until more of nitrogen's steps were added, which made it 14, but that came after these results had been seen, so the gain is no test. It grew the metal in just 2 of 12 more that had been set aside as poorer tests. It grew a conducting nitride in 2 of 10 that did, and only from 450 °C. Of 28 that gave an oxide, another nitride or nothing, it wrongly grew the conductor in 11 (4 with that crowding), and nothing in 14. With O₂ or O₃ as the only co-reactant, all 12 processes of Co, Cu, Ni and W really gave oxides, but it gave the metal in 7. It was off by a mean 122 K (23% of the absolute temperature; +89 K with its sign) in 11 lowest reported temperatures of growth, most of all on the nitrides, against 79 K for guessing their median. In 11 temperatures of decomposition, many only bounds and none on Cu or Ni, it was off by 264 K (51%; +264 K), or 135 K (26%; +84 K) with graphite, against 66 K. Those figures count as 650 °C the 2 that didn't grow below that, and the 7 that didn't decompose (1 with graphite)."], "members": [{"member": "Al(CH3)3", "note": "None up to 923 K in rev-vdW-DF2, r²SCAN+rVV10, optB88-vdW and RPBE. In the model all sites are alike, and each fragment and top has the best place that was found, so on this face every site can act as the step's edge, and the terraces have no paths of their own. As the precursor lands, a ligand already lets go of much of its hold on the metal, so its binding includes that, and its first barriers aren't those of the whole molecule. Whether a search finds such a form is partly chance, and can make similar precursors' binding differ by over 2 eV. The precursor's carbon has no sink in the model's main runs, so any that stays shuts the face, and limits the growth by assumption. A lack of deposition by the precursor alone, or a window's upper end, is therefore no sign that it's stable. In the other limit, if its carbon can also become graphite with no barrier, which may be too easy, the precursor alone still stops up to 650 °C in rev-vdW-DF2. Other residues, or fragments that don't reach bare C, can still shut the face, so that is no sign of stability either. Near or below the simulated amounts of C*, DFT's layers rebuild the face or react, so their saturation is unsure, and a real face may go on reacting."}, {"member": "B2H6", "note": "None up to 923 K in rev-vdW-DF2, r²SCAN+rVV10, optB88-vdW and RPBE. In the model all sites are alike, and each fragment and top has the best place that was found, so on this face every site can act as the step's edge, and the terraces have no paths of their own. As the precursor lands, a ligand already lets go of much of its hold on the metal, so its binding includes that, and its first barriers aren't those of the whole molecule. Whether a search finds such a form is partly chance, and can make similar precursors' binding differ by over 2 eV. The precursor's carbon has no sink in the model's main runs, so any that stays shuts the face, and limits the growth by assumption. A lack of deposition by the precursor alone, or a window's upper end, is therefore no sign that it's stable. In the other limit, if its carbon can also become graphite with no barrier, which may be too easy, the precursor alone still stops up to 650 °C in rev-vdW-DF2. Other residues, or fragments that don't reach bare C, can still shut the face, so that is no sign of stability either. Near or below the simulated amounts of B*, DFT's layers rebuild the face or react, so their saturation is unsure, and a real face may go on reacting."}, {"member": "CH3OH", "note": "None up to 923 K in rev-vdW-DF2, r²SCAN+rVV10, optB88-vdW and RPBE. The cycles already deposit from 848 K in optB88-vdW (solid C), and only the favouring of that solid keeps this from counting. How much of it would form wasn't calculated. In the model all sites are alike, and each fragment and top has the best place that was found, so on this face every site can act as the step's edge, and the terraces have no paths of their own. As the precursor lands, a ligand already lets go of much of its hold on the metal, so its binding includes that, and its first barriers aren't those of the whole molecule. Whether a search finds such a form is partly chance, and can make similar precursors' binding differ by over 2 eV. The precursor's carbon has no sink in the model's main runs, so any that stays shuts the face, and limits the growth by assumption. A lack of deposition by the precursor alone, or a window's upper end, is therefore no sign that it's stable. In the other limit, if its carbon can also become graphite with no barrier, which may be too easy, the precursor alone still stops up to 650 °C in rev-vdW-DF2. Other residues, or fragments that don't reach bare C, can still shut the face, so that is no sign of stability either."}, {"member": "H2", "note": "With shared crowding, 498 K. At 300 °C rev-vdW-DF2 favours solid C after Rh(hfac)(CO)2, by 0.79 eV an atom. The model keeps such atoms on top, for another dose to remove, so a real film may be less pure, or that solid. In the model all sites are alike, and each fragment and top has the best place that was found, so on this face every site can act as the step's edge, and the terraces have no paths of their own. As the precursor lands, a ligand already lets go of much of its hold on the metal, so its binding includes that, and its first barriers aren't those of the whole molecule. Whether a search finds such a form is partly chance, and can make similar precursors' binding differ by over 2 eV. The precursor's carbon has no sink in the model's main runs, so any that stays shuts the face, and limits the growth by assumption. A lack of deposition by the precursor alone, or a window's upper end, is therefore no sign that it's stable. In the other limit, if its carbon can also become graphite with no barrier, which may be too easy, the precursor alone still stops up to 650 °C in rev-vdW-DF2. Other residues, or fragments that don't reach bare C, can still shut the face, so that is no sign of stability either. At 175 °C in rev-vdW-DF2; 200 °C in r²SCAN+rVV10; 100 °C in RPBE the cycles don't settle, but swing, and their mean is given. Such swings need the model's uniform layer, and may not be real.", "rev-vdW-DF2": 448.0, "r²SCAN+rVV10": 473.0, "optB88-vdW": 448.0, "RPBE": 398.0}, {"member": "H2O", "note": "With shared crowding, 498 K. The cycles already deposit from 398 K in RPBE (solid C), and only the favouring of that solid keeps this from counting. How much of it would form wasn't calculated. At 275 °C rev-vdW-DF2 favours solid RhF3 after Rh(hfac)(CO)2, by 0.10 eV an atom. The model keeps such atoms on top, for another dose to remove, so a real film may be less pure, or that solid. In the model all sites are alike, and each fragment and top has the best place that was found, so on this face every site can act as the step's edge, and the terraces have no paths of their own. As the precursor lands, a ligand already lets go of much of its hold on the metal, so its binding includes that, and its first barriers aren't those of the whole molecule. Whether a search finds such a form is partly chance, and can make similar precursors' binding differ by over 2 eV. The precursor's carbon has no sink in the model's main runs, so any that stays shuts the face, and limits the growth by assumption. A lack of deposition by the precursor alone, or a window's upper end, is therefore no sign that it's stable. In the other limit, if its carbon can also become graphite with no barrier, which may be too easy, the precursor alone still stops up to 650 °C in rev-vdW-DF2. Other residues, or fragments that don't reach bare C, can still shut the face, so that is no sign of stability either.", "rev-vdW-DF2": 398.0, "r²SCAN+rVV10": 348.0, "optB88-vdW": 398.0, "RPBE": 448.0}, {"member": "HCOOH", "note": "With shared crowding, 748 K. The cycles already deposit from 498 K in rev-vdW-DF2 (solid C), 548 K in r²SCAN+rVV10 (solid C), 473 K in optB88-vdW (solid C) and 423 K in RPBE (solid C), and only the favouring of that solid keeps this from counting. How much of it would form wasn't calculated. At 350 °C rev-vdW-DF2 favours solid RhF3 after Rh(hfac)(CO)2, by 0.09 eV an atom. The model keeps such atoms on top, for another dose to remove, so a real film may be less pure, or that solid. In the model all sites are alike, and each fragment and top has the best place that was found, so on this face every site can act as the step's edge, and the terraces have no paths of their own. As the precursor lands, a ligand already lets go of much of its hold on the metal, so its binding includes that, and its first barriers aren't those of the whole molecule. Whether a search finds such a form is partly chance, and can make similar precursors' binding differ by over 2 eV. The precursor's carbon has no sink in the model's main runs, so any that stays shuts the face, and limits the growth by assumption. A lack of deposition by the precursor alone, or a window's upper end, is therefore no sign that it's stable. In the other limit, if its carbon can also become graphite with no barrier, which may be too easy, the precursor alone still stops up to 650 °C in rev-vdW-DF2. Other residues, or fragments that don't reach bare C, can still shut the face, so that is no sign of stability either. At 325 °C in r²SCAN+rVV10; 325 °C in RPBE the cycles don't settle, but swing, and their mean is given. Such swings need the model's uniform layer, and may not be real.", "rev-vdW-DF2": 573.0, "r²SCAN+rVV10": 648.0, "optB88-vdW": 548.0, "RPBE": 448.0}, {"member": "N2H4", "note": "With shared crowding, 623 K. The cycles already deposit from 473 K in rev-vdW-DF2 (solid C), 523 K in r²SCAN+rVV10 (solid C), 448 K in optB88-vdW (solid C) and 423 K in RPBE (solid C), and only the favouring of that solid keeps this from counting. How much of it would form wasn't calculated. At 325 °C rev-vdW-DF2 favours solid C after Rh(hfac)(CO)2, by 0.82 eV an atom. The model keeps such atoms on top, for another dose to remove, so a real film may be less pure, or that solid. In the model all sites are alike, and each fragment and top has the best place that was found, so on this face every site can act as the step's edge, and the terraces have no paths of their own. As the precursor lands, a ligand already lets go of much of its hold on the metal, so its binding includes that, and its first barriers aren't those of the whole molecule. Whether a search finds such a form is partly chance, and can make similar precursors' binding differ by over 2 eV. The precursor's carbon has no sink in the model's main runs, so any that stays shuts the face, and limits the growth by assumption. A lack of deposition by the precursor alone, or a window's upper end, is therefore no sign that it's stable. In the other limit, if its carbon can also become graphite with no barrier, which may be too easy, the precursor alone still stops up to 650 °C in rev-vdW-DF2. Other residues, or fragments that don't reach bare C, can still shut the face, so that is no sign of stability either.", "rev-vdW-DF2": 523.0, "r²SCAN+rVV10": 548.0, "optB88-vdW": 498.0, "RPBE": 523.0}, {"member": "NH3", "note": "With shared crowding, 648 K. The cycles already deposit from 548 K in rev-vdW-DF2 (solid C), 573 K in r²SCAN+rVV10 (solid C), 523 K in optB88-vdW (solid C) and 473 K in RPBE (solid C), and only the favouring of that solid keeps this from counting. How much of it would form wasn't calculated. At 375 °C rev-vdW-DF2 favours solid C after Rh(hfac)(CO)2, by 0.86 eV an atom. The model keeps such atoms on top, for another dose to remove, so a real film may be less pure, or that solid. In the model all sites are alike, and each fragment and top has the best place that was found, so on this face every site can act as the step's edge, and the terraces have no paths of their own. As the precursor lands, a ligand already lets go of much of its hold on the metal, so its binding includes that, and its first barriers aren't those of the whole molecule. Whether a search finds such a form is partly chance, and can make similar precursors' binding differ by over 2 eV. The precursor's carbon has no sink in the model's main runs, so any that stays shuts the face, and limits the growth by assumption. A lack of deposition by the precursor alone, or a window's upper end, is therefore no sign that it's stable. In the other limit, if its carbon can also become graphite with no barrier, which may be too easy, the precursor alone still stops up to 650 °C in rev-vdW-DF2. Other residues, or fragments that don't reach bare C, can still shut the face, so that is no sign of stability either. At 275 °C in optB88-vdW the cycles don't settle, but swing, and their mean is given. Such swings need the model's uniform layer, and may not be real.", "rev-vdW-DF2": 598.0, "r²SCAN+rVV10": 648.0, "optB88-vdW": 623.0, "RPBE": 523.0}, {"member": "O2", "note": "None up to 923 K in RPBE. With shared crowding, 698 K. At 525 °C rev-vdW-DF2 favours solid C after Rh(hfac)(CO)2, by 0.46 eV an atom; and RhO2 after O2, by 0.25 eV an atom. The model keeps such atoms on top, for another dose to remove, so a real film may be less pure, or that solid. In the model all sites are alike, and each fragment and top has the best place that was found, so on this face every site can act as the step's edge, and the terraces have no paths of their own. As the precursor lands, a ligand already lets go of much of its hold on the metal, so its binding includes that, and its first barriers aren't those of the whole molecule. Whether a search finds such a form is partly chance, and can make similar precursors' binding differ by over 2 eV. The precursor's carbon has no sink in the model's main runs, so any that stays shuts the face, and limits the growth by assumption. A lack of deposition by the precursor alone, or a window's upper end, is therefore no sign that it's stable. In the other limit, if its carbon can also become graphite with no barrier, which may be too easy, the precursor alone still stops up to 650 °C in rev-vdW-DF2. Other residues, or fragments that don't reach bare C, can still shut the face, so that is no sign of stability either. RhO2 leaves as fast as its vapour pressure in the model allows at 350 to 425 °C in RPBE. That rate is an upper bound, and the pressure can be several powers of ten off, so any etching, onset or end of growth there is unsure. Up to 400 °C the film is etched as RhO2 in only some functionals (375 to 400 °C in RPBE), so that may be their error. At 375 °C that gas's vapour pressure is about 1e-17 Pa in rev-vdW-DF2, 1e-23 Pa in r²SCAN+rVV10, 1e-18 Pa in optB88-vdW and 1e-5 Pa in RPBE. In rev-vdW-DF2 at 50 to 75 and 325 to 650 °C the cycles leave over 1.5 units of adsorbed oxide on each nm². It's crowded by its footprint, a rough rule on which the growth can depend strongly. Near or below the simulated amounts of O*, DFT's layers rebuild the face or react, so their saturation is unsure, and a real face may go on reacting.", "rev-vdW-DF2": 798.0, "r²SCAN+rVV10": 748.0, "optB88-vdW": 823.0}, {"member": "O2 and then H2", "note": "Perhaps lower in optB88-vdW. With shared crowding, 523 K. At 275 °C rev-vdW-DF2 favours solid C after Rh(hfac)(CO)2, by 0.68 eV an atom; and RhO2 after O2, by 0.45 eV an atom. The model keeps such atoms on top, for another dose to remove, so a real film may be less pure, or that solid. In the model all sites are alike, and each fragment and top has the best place that was found, so on this face every site can act as the step's edge, and the terraces have no paths of their own. As the precursor lands, a ligand already lets go of much of its hold on the metal, so its binding includes that, and its first barriers aren't those of the whole molecule. Whether a search finds such a form is partly chance, and can make similar precursors' binding differ by over 2 eV. The precursor's carbon has no sink in the model's main runs, so any that stays shuts the face, and limits the growth by assumption. A lack of deposition by the precursor alone, or a window's upper end, is therefore no sign that it's stable. In the other limit, if its carbon can also become graphite with no barrier, which may be too easy, the precursor alone still stops up to 650 °C in rev-vdW-DF2. Other residues, or fragments that don't reach bare C, can still shut the face, so that is no sign of stability either. RhO2 leaves as fast as its vapour pressure in the model allows at 350 to 425 °C in RPBE. That rate is an upper bound, and the pressure can be several powers of ten off, so any etching, onset or end of growth there is unsure. At 50 °C in RPBE the cycles don't settle, but swing, and their mean is given. Such swings need the model's uniform layer, and may not be real. Near or below the simulated amounts of O*, DFT's layers rebuild the face or react, so their saturation is unsure, and a real face may go on reacting.", "rev-vdW-DF2": 423.0, "r²SCAN+rVV10": 373.0, "optB88-vdW": 323.0, "RPBE": 548.0}, {"member": "O3", "note": "None up to 923 K in RPBE. With shared crowding, 698 K. At 525 °C rev-vdW-DF2 favours solid C after Rh(hfac)(CO)2, by 0.44 eV an atom; and RhO2 after O3, by 0.74 eV an atom. The model keeps such atoms on top, for another dose to remove, so a real film may be less pure, or that solid. In the model all sites are alike, and each fragment and top has the best place that was found, so on this face every site can act as the step's edge, and the terraces have no paths of their own. As the precursor lands, a ligand already lets go of much of its hold on the metal, so its binding includes that, and its first barriers aren't those of the whole molecule. Whether a search finds such a form is partly chance, and can make similar precursors' binding differ by over 2 eV. The precursor's carbon has no sink in the model's main runs, so any that stays shuts the face, and limits the growth by assumption. A lack of deposition by the precursor alone, or a window's upper end, is therefore no sign that it's stable. In the other limit, if its carbon can also become graphite with no barrier, which may be too easy, the precursor alone still stops up to 650 °C in rev-vdW-DF2. Other residues, or fragments that don't reach bare C, can still shut the face, so that is no sign of stability either. RhO2 leaves as fast as its vapour pressure in the model allows at 375 to 650 °C in RPBE. That rate is an upper bound, and the pressure can be several powers of ten off, so any etching, onset or end of growth there is unsure. Up to 400 °C the film is etched as RhO2 in only some functionals (375 to 400 °C in RPBE), so that may be their error. At 375 °C that gas's vapour pressure is about 1e-17 Pa in rev-vdW-DF2, 1e-23 Pa in r²SCAN+rVV10, 1e-18 Pa in optB88-vdW and 1e-5 Pa in RPBE. In rev-vdW-DF2 at 50 to 125 and 325 to 650 °C the cycles leave over 1.5 units of adsorbed oxide on each nm². It's crowded by its footprint, a rough rule on which the growth can depend strongly. Near or below the simulated amounts of O*, DFT's layers rebuild the face or react, so their saturation is unsure, and a real face may go on reacting.", "rev-vdW-DF2": 798.0, "r²SCAN+rVV10": 748.0, "optB88-vdW": 823.0}, {"member": "O3 and then H2", "note": "With shared crowding, 523 K. At 275 °C rev-vdW-DF2 favours solid C after Rh(hfac)(CO)2, by 0.69 eV an atom; and RhO2 after O3, by 1.03 eV an atom. The model keeps such atoms on top, for another dose to remove, so a real film may be less pure, or that solid. In the model all sites are alike, and each fragment and top has the best place that was found, so on this face every site can act as the step's edge, and the terraces have no paths of their own. As the precursor lands, a ligand already lets go of much of its hold on the metal, so its binding includes that, and its first barriers aren't those of the whole molecule. Whether a search finds such a form is partly chance, and can make similar precursors' binding differ by over 2 eV. The precursor's carbon has no sink in the model's main runs, so any that stays shuts the face, and limits the growth by assumption. A lack of deposition by the precursor alone, or a window's upper end, is therefore no sign that it's stable. In the other limit, if its carbon can also become graphite with no barrier, which may be too easy, the precursor alone still stops up to 650 °C in rev-vdW-DF2. Other residues, or fragments that don't reach bare C, can still shut the face, so that is no sign of stability either. RhO2 leaves as fast as its vapour pressure in the model allows at 375 to 650 °C in RPBE. That rate is an upper bound, and the pressure can be several powers of ten off, so any etching, onset or end of growth there is unsure. At 175 °C in optB88-vdW the cycles don't settle, but swing, and their mean is given. Such swings need the model's uniform layer, and may not be real. Up to 400 °C the film is etched as RhO2 in only some functionals (400 °C in RPBE), so that may be their error. At 400 °C that gas's vapour pressure is about 1e-16 Pa in rev-vdW-DF2, 1e-21 Pa in r²SCAN+rVV10, 1e-17 Pa in optB88-vdW and 1e-4 Pa in RPBE. Near or below the simulated amounts of O*, DFT's layers rebuild the face or react, so their saturation is unsure, and a real face may go on reacting.", "rev-vdW-DF2": 423.0, "r²SCAN+rVV10": 373.0, "optB88-vdW": 423.0, "RPBE": 548.0}, {"member": "Si2H6", "note": "None up to 923 K in rev-vdW-DF2, r²SCAN+rVV10, optB88-vdW and RPBE. In the model all sites are alike, and each fragment and top has the best place that was found, so on this face every site can act as the step's edge, and the terraces have no paths of their own. As the precursor lands, a ligand already lets go of much of its hold on the metal, so its binding includes that, and its first barriers aren't those of the whole molecule. Whether a search finds such a form is partly chance, and can make similar precursors' binding differ by over 2 eV. The precursor's carbon has no sink in the model's main runs, so any that stays shuts the face, and limits the growth by assumption. A lack of deposition by the precursor alone, or a window's upper end, is therefore no sign that it's stable. In the other limit, if its carbon can also become graphite with no barrier, which may be too easy, the precursor alone still stops up to 650 °C in rev-vdW-DF2. Other residues, or fragments that don't reach bare C, can still shut the face, so that is no sign of stability either. Near or below the simulated amounts of Si*, DFT's layers rebuild the face or react, so their saturation is unsure, and a real face may go on reacting."}, {"member": "SiH4", "note": "None up to 923 K in rev-vdW-DF2, r²SCAN+rVV10, optB88-vdW and RPBE. In the model all sites are alike, and each fragment and top has the best place that was found, so on this face every site can act as the step's edge, and the terraces have no paths of their own. As the precursor lands, a ligand already lets go of much of its hold on the metal, so its binding includes that, and its first barriers aren't those of the whole molecule. Whether a search finds such a form is partly chance, and can make similar precursors' binding differ by over 2 eV. The precursor's carbon has no sink in the model's main runs, so any that stays shuts the face, and limits the growth by assumption. A lack of deposition by the precursor alone, or a window's upper end, is therefore no sign that it's stable. In the other limit, if its carbon can also become graphite with no barrier, which may be too easy, the precursor alone still stops up to 650 °C in rev-vdW-DF2. Other residues, or fragments that don't reach bare C, can still shut the face, so that is no sign of stability either. Near or below the simulated amounts of Si*, DFT's layers rebuild the face or react, so their saturation is unsure, and a real face may go on reacting."}], "agreement": {"margin": 25.0, "all methods but RPBE": {"on_each_member's_sign": {"agree": 9, "disagree": 0}, "on_each_pair's_order": {"agree": 29, "disagree": 0, "too_close_to_tell": 7}}, "all methods": {"on_each_member's_sign": {"agree": 9, "disagree": 0}, "on_each_pair's_order": {"agree": 19, "disagree": 7, "too_close_to_tell": 10}}, "r²SCAN+rVV10 against rev-vdW-DF2": {"on_each_member's_sign": {"agree": 9, "disagree": 0}, "on_each_pair's_order": {"agree": 29, "disagree": 0, "too_close_to_tell": 7}, "mean_difference": -8.33, "mean_absolute_difference_as_percent_of_the_mean_size": 8.5, "mean_absolute_difference_in_changes_between_members_as_percent_of_their_mean_size": 32.0}, "optB88-vdW against rev-vdW-DF2": {"on_each_member's_sign": {"agree": 9, "disagree": 0}, "on_each_pair's_order": {"agree": 29, "disagree": 0, "too_close_to_tell": 7}, "mean_difference": -8.33, "mean_absolute_difference_as_percent_of_the_mean_size": 4.5, "mean_absolute_difference_in_changes_between_members_as_percent_of_their_mean_size": 23.4}, "RPBE against rev-vdW-DF2": {"on_each_member's_sign": {"agree": 7, "disagree": 0}, "on_each_pair's_order": {"agree": 5, "disagree": 4, "too_close_to_tell": 12}, "mean_difference": 7.14, "mean_absolute_difference_as_percent_of_the_mean_size": 16.2, "mean_absolute_difference_in_changes_between_members_as_percent_of_their_mean_size": 125.0}}}, {"quantity": "the width of the film's window of self-limited growth up to 400 °C, in K (25 for each temperature in it)", "methods_and_checks": ["Our own mean-field simulations of thermal ALD on one face of the film, every 25 °C from 50 to 650 °C, with rate constants from plane-wave DFT: rev-vdW-DF2's structures and vibrations, and each functional's single points. Doses are 10 Pa of the precursor for 2 s and 100 Pa of each co-reactant for 10 s. optB88-vdW is close kin to rev-vdW-DF2, and RPBE has no dispersion, which can give a molecule a false barrier to landing. The model has only the film's own surface and buries free carbon only where a quantity says so, so it can miss the decomposition that ends a real window. It assumes that by-products never return, so that an uphill cycle can run, that a dose of Si or B limits itself, and that just one layer of a compound film can react in a cycle, and mixes freely. It also assumes that H and a co-reactant's own species don't crowd the precursor's, though in DFT's layers they do. Many windows rest on that, so a note gives rev-vdW-DF2's value with shared crowding where it differs. Each cycle has its own list of steps, whose choice can change a carbon-bearing precursor's growth hundreds of times, and decide whether there is any. A full layer can jam, since a step's products need their whole size in it, which can give a false lack of growth. Growth can be very sensitive to those sizes: making one residue 7% smaller cut one cycle's a hundredfold, and giving fragments that differ only in H their own sizes, in place of one, moved some onsets by over 200 K, in several functionals alike. Growth counts as the film's where it's near its composition, the precursor doesn't go on depositing with its residues, and no one foreign solid stays favoured, with over one atom a nm² of its foreign elements on the face, through all the doses (in unlimited growth, the precursor's) of the last cycle, or of most of the last ones where they swing. One usually is after some dose, so a real film may be impure. Growth doesn't count as self-limited where a longer dose of the precursor, or of a co-reactant with Al or Zn, was found to raise the deposit steeply, to several layers. All four functionals put every checked deposition from a halide, a carbonyl or RuO4 too far uphill, by about half of its enthalpy's mean size, so a lack of growth, or etching, may be false even where they agree. This model missed our pass mark against published processes (70% of each outcome right, and temperatures within 50 K, better than guessing their median and 75% in order). So did an earlier version, whose cases guided its changes. It ran at its own doses, on flat faces, and is fitted to no case, but wasn't built blind to any. Growth counted, self-limited or not, at any temperature that the paper tried, unless one foreign solid stayed favoured. The figures are rev-vdW-DF2's. Its new cases are too few for a pass. Of 6 processes that grew the metal, it grew it in 3, but all of those are just old cases with one more dose. In 6 that grew an oxide or a nitride, it grew no metal, but nothing else either. For 7 precursors, its temperatures of decomposition were a mean 219 K from the published ones (42% of the absolute temperature; +162 K with its sign), or 120 K (23%; +40 K) if their carbon can become graphite, against 85 K for guessing their median. Many of the published ones are only upper bounds, and one is disputed. On the old cases, which are no test of the changes, it grew the metal in 19 of the 24 that did (RPBE in 4, and rev-vdW-DF2 in 2 if every adsorbate crowds every other), and wrongly in 3 of the 11 that didn't. It was off by 78 K (16%; +58 K) in 18 lowest reported temperatures of growth, against 47 K for guessing, and by 267 K (50%; +255 K) in 8 of decomposition, or 126 K (24%; +37 K) with graphite, against 86 K. Temperatures outside 50 to 650 °C count as those ends, and without graphite 9 of the 15 precursors didn't decompose below 650 °C. Most of the processes that grew the metal burn the ligands of Ru, Rh or Ir, and none confirms the model's growth from a chloride, or of a silicide or an aluminide. The model also missed our pass mark on published processes for Co, Cu, Ni, Pt, W and four nitrides, with no silicide or aluminide among them. They were listed beforehand, but the model was then changed after runs on closely related cycles, and a few weren't calculated. In rev-vdW-DF2 it grew the metal in 13 of 15 that did (7 if every adsorbate crowds every other, and 4 in RPBE), though two of those were only a Cu precursor's own decomposition. The count stayed at 13 until more of nitrogen's steps were added, which made it 14, but that came after these results had been seen, so the gain is no test. It grew the metal in just 2 of 12 more that had been set aside as poorer tests. It grew a conducting nitride in 2 of 10 that did, and only from 450 °C. Of 28 that gave an oxide, another nitride or nothing, it wrongly grew the conductor in 11 (4 with that crowding), and nothing in 14. With O₂ or O₃ as the only co-reactant, all 12 processes of Co, Cu, Ni and W really gave oxides, but it gave the metal in 7. It was off by a mean 122 K (23% of the absolute temperature; +89 K with its sign) in 11 lowest reported temperatures of growth, most of all on the nitrides, against 79 K for guessing their median. In 11 temperatures of decomposition, many only bounds and none on Cu or Ni, it was off by 264 K (51%; +264 K), or 135 K (26%; +84 K) with graphite, against 66 K. Those figures count as 650 °C the 2 that didn't grow below that, and the 7 that didn't decompose (1 with graphite)."], "members": [{"member": "Al(CH3)3", "note": "In the model all sites are alike, and each fragment and top has the best place that was found, so on this face every site can act as the step's edge, and the terraces have no paths of their own. As the precursor lands, a ligand already lets go of much of its hold on the metal, so its binding includes that, and its first barriers aren't those of the whole molecule. Whether a search finds such a form is partly chance, and can make similar precursors' binding differ by over 2 eV. The precursor's carbon has no sink in the model's main runs, so any that stays shuts the face, and limits the growth by assumption. A lack of deposition by the precursor alone, or a window's upper end, is therefore no sign that it's stable. In the other limit, if its carbon can also become graphite with no barrier, which may be too easy, the precursor alone still stops up to 650 °C in rev-vdW-DF2. Other residues, or fragments that don't reach bare C, can still shut the face, so that is no sign of stability either. Near or below the simulated amounts of C*, DFT's layers rebuild the face or react, so their saturation is unsure, and a real face may go on reacting.", "rev-vdW-DF2": 0.0, "r²SCAN+rVV10": 0.0, "optB88-vdW": 0.0, "RPBE": 0.0}, {"member": "B2H6", "note": "In the model all sites are alike, and each fragment and top has the best place that was found, so on this face every site can act as the step's edge, and the terraces have no paths of their own. As the precursor lands, a ligand already lets go of much of its hold on the metal, so its binding includes that, and its first barriers aren't those of the whole molecule. Whether a search finds such a form is partly chance, and can make similar precursors' binding differ by over 2 eV. The precursor's carbon has no sink in the model's main runs, so any that stays shuts the face, and limits the growth by assumption. A lack of deposition by the precursor alone, or a window's upper end, is therefore no sign that it's stable. In the other limit, if its carbon can also become graphite with no barrier, which may be too easy, the precursor alone still stops up to 650 °C in rev-vdW-DF2. Other residues, or fragments that don't reach bare C, can still shut the face, so that is no sign of stability either. Near or below the simulated amounts of B*, DFT's layers rebuild the face or react, so their saturation is unsure, and a real face may go on reacting.", "rev-vdW-DF2": 0.0, "r²SCAN+rVV10": 0.0, "optB88-vdW": 0.0, "RPBE": 0.0}, {"member": "CH3OH", "note": "In the model all sites are alike, and each fragment and top has the best place that was found, so on this face every site can act as the step's edge, and the terraces have no paths of their own. As the precursor lands, a ligand already lets go of much of its hold on the metal, so its binding includes that, and its first barriers aren't those of the whole molecule. Whether a search finds such a form is partly chance, and can make similar precursors' binding differ by over 2 eV. The precursor's carbon has no sink in the model's main runs, so any that stays shuts the face, and limits the growth by assumption. A lack of deposition by the precursor alone, or a window's upper end, is therefore no sign that it's stable. In the other limit, if its carbon can also become graphite with no barrier, which may be too easy, the precursor alone still stops up to 650 °C in rev-vdW-DF2. Other residues, or fragments that don't reach bare C, can still shut the face, so that is no sign of stability either.", "rev-vdW-DF2": 0.0, "r²SCAN+rVV10": 0.0, "optB88-vdW": 0.0, "RPBE": 0.0}, {"member": "H2", "note": "With shared crowding, 200 K. At 300 °C rev-vdW-DF2 favours solid C after Rh(hfac)(CO)2, by 0.79 eV an atom. The model keeps such atoms on top, for another dose to remove, so a real film may be less pure, or that solid. In the model all sites are alike, and each fragment and top has the best place that was found, so on this face every site can act as the step's edge, and the terraces have no paths of their own. As the precursor lands, a ligand already lets go of much of its hold on the metal, so its binding includes that, and its first barriers aren't those of the whole molecule. Whether a search finds such a form is partly chance, and can make similar precursors' binding differ by over 2 eV. The precursor's carbon has no sink in the model's main runs, so any that stays shuts the face, and limits the growth by assumption. A lack of deposition by the precursor alone, or a window's upper end, is therefore no sign that it's stable. In the other limit, if its carbon can also become graphite with no barrier, which may be too easy, the precursor alone still stops up to 650 °C in rev-vdW-DF2. Other residues, or fragments that don't reach bare C, can still shut the face, so that is no sign of stability either. At 175 °C in rev-vdW-DF2; 200 °C in r²SCAN+rVV10; 100 °C in RPBE the cycles don't settle, but swing, and their mean is given. Such swings need the model's uniform layer, and may not be real.", "rev-vdW-DF2": 250.0, "r²SCAN+rVV10": 200.0, "optB88-vdW": 250.0, "RPBE": 300.0}, {"member": "H2O", "note": "With shared crowding, 200 K. At 275 °C rev-vdW-DF2 favours solid RhF3 after Rh(hfac)(CO)2, by 0.10 eV an atom. The model keeps such atoms on top, for another dose to remove, so a real film may be less pure, or that solid. In the model all sites are alike, and each fragment and top has the best place that was found, so on this face every site can act as the step's edge, and the terraces have no paths of their own. As the precursor lands, a ligand already lets go of much of its hold on the metal, so its binding includes that, and its first barriers aren't those of the whole molecule. Whether a search finds such a form is partly chance, and can make similar precursors' binding differ by over 2 eV. The precursor's carbon has no sink in the model's main runs, so any that stays shuts the face, and limits the growth by assumption. A lack of deposition by the precursor alone, or a window's upper end, is therefore no sign that it's stable. In the other limit, if its carbon can also become graphite with no barrier, which may be too easy, the precursor alone still stops up to 650 °C in rev-vdW-DF2. Other residues, or fragments that don't reach bare C, can still shut the face, so that is no sign of stability either.", "rev-vdW-DF2": 300.0, "r²SCAN+rVV10": 325.0, "optB88-vdW": 300.0, "RPBE": 250.0}, {"member": "HCOOH", "note": "With shared crowding, 0 K. At 350 °C rev-vdW-DF2 favours solid RhF3 after Rh(hfac)(CO)2, by 0.09 eV an atom. The model keeps such atoms on top, for another dose to remove, so a real film may be less pure, or that solid. In the model all sites are alike, and each fragment and top has the best place that was found, so on this face every site can act as the step's edge, and the terraces have no paths of their own. As the precursor lands, a ligand already lets go of much of its hold on the metal, so its binding includes that, and its first barriers aren't those of the whole molecule. Whether a search finds such a form is partly chance, and can make similar precursors' binding differ by over 2 eV. The precursor's carbon has no sink in the model's main runs, so any that stays shuts the face, and limits the growth by assumption. A lack of deposition by the precursor alone, or a window's upper end, is therefore no sign that it's stable. In the other limit, if its carbon can also become graphite with no barrier, which may be too easy, the precursor alone still stops up to 650 °C in rev-vdW-DF2. Other residues, or fragments that don't reach bare C, can still shut the face, so that is no sign of stability either. At 325 °C in r²SCAN+rVV10; 325 °C in RPBE the cycles don't settle, but swing, and their mean is given. Such swings need the model's uniform layer, and may not be real.", "rev-vdW-DF2": 125.0, "r²SCAN+rVV10": 50.0, "optB88-vdW": 150.0, "RPBE": 250.0}, {"member": "N2H4", "note": "With shared crowding, 75 K. At 325 °C rev-vdW-DF2 favours solid C after Rh(hfac)(CO)2, by 0.82 eV an atom. The model keeps such atoms on top, for another dose to remove, so a real film may be less pure, or that solid. In the model all sites are alike, and each fragment and top has the best place that was found, so on this face every site can act as the step's edge, and the terraces have no paths of their own. As the precursor lands, a ligand already lets go of much of its hold on the metal, so its binding includes that, and its first barriers aren't those of the whole molecule. Whether a search finds such a form is partly chance, and can make similar precursors' binding differ by over 2 eV. The precursor's carbon has no sink in the model's main runs, so any that stays shuts the face, and limits the growth by assumption. A lack of deposition by the precursor alone, or a window's upper end, is therefore no sign that it's stable. In the other limit, if its carbon can also become graphite with no barrier, which may be too easy, the precursor alone still stops up to 650 °C in rev-vdW-DF2. Other residues, or fragments that don't reach bare C, can still shut the face, so that is no sign of stability either.", "rev-vdW-DF2": 175.0, "r²SCAN+rVV10": 150.0, "optB88-vdW": 200.0, "RPBE": 175.0}, {"member": "NH3", "note": "With shared crowding, 50 K. At 375 °C rev-vdW-DF2 favours solid C after Rh(hfac)(CO)2, by 0.86 eV an atom. The model keeps such atoms on top, for another dose to remove, so a real film may be less pure, or that solid. In the model all sites are alike, and each fragment and top has the best place that was found, so on this face every site can act as the step's edge, and the terraces have no paths of their own. As the precursor lands, a ligand already lets go of much of its hold on the metal, so its binding includes that, and its first barriers aren't those of the whole molecule. Whether a search finds such a form is partly chance, and can make similar precursors' binding differ by over 2 eV. The precursor's carbon has no sink in the model's main runs, so any that stays shuts the face, and limits the growth by assumption. A lack of deposition by the precursor alone, or a window's upper end, is therefore no sign that it's stable. In the other limit, if its carbon can also become graphite with no barrier, which may be too easy, the precursor alone still stops up to 650 °C in rev-vdW-DF2. Other residues, or fragments that don't reach bare C, can still shut the face, so that is no sign of stability either. At 275 °C in optB88-vdW the cycles don't settle, but swing, and their mean is given. Such swings need the model's uniform layer, and may not be real.", "rev-vdW-DF2": 100.0, "r²SCAN+rVV10": 50.0, "optB88-vdW": 75.0, "RPBE": 175.0}, {"member": "O2", "note": "In the model all sites are alike, and each fragment and top has the best place that was found, so on this face every site can act as the step's edge, and the terraces have no paths of their own. As the precursor lands, a ligand already lets go of much of its hold on the metal, so its binding includes that, and its first barriers aren't those of the whole molecule. Whether a search finds such a form is partly chance, and can make similar precursors' binding differ by over 2 eV. The precursor's carbon has no sink in the model's main runs, so any that stays shuts the face, and limits the growth by assumption. A lack of deposition by the precursor alone, or a window's upper end, is therefore no sign that it's stable. In the other limit, if its carbon can also become graphite with no barrier, which may be too easy, the precursor alone still stops up to 650 °C in rev-vdW-DF2. Other residues, or fragments that don't reach bare C, can still shut the face, so that is no sign of stability either. RhO2 leaves as fast as its vapour pressure in the model allows at 350 to 425 °C in RPBE. That rate is an upper bound, and the pressure can be several powers of ten off, so any etching, onset or end of growth there is unsure. Up to 400 °C the film is etched as RhO2 in only some functionals (375 to 400 °C in RPBE), so that may be their error. At 375 °C that gas's vapour pressure is about 1e-17 Pa in rev-vdW-DF2, 1e-23 Pa in r²SCAN+rVV10, 1e-18 Pa in optB88-vdW and 1e-5 Pa in RPBE. In rev-vdW-DF2 at 50 to 75 and 325 to 650 °C the cycles leave over 1.5 units of adsorbed oxide on each nm². It's crowded by its footprint, a rough rule on which the growth can depend strongly. Near or below the simulated amounts of O*, DFT's layers rebuild the face or react, so their saturation is unsure, and a real face may go on reacting.", "rev-vdW-DF2": 0.0, "r²SCAN+rVV10": 0.0, "optB88-vdW": 0.0, "RPBE": 0.0}, {"member": "O2 and then H2", "note": "With shared crowding, 175 K. At 275 °C rev-vdW-DF2 favours solid C after Rh(hfac)(CO)2, by 0.68 eV an atom; and RhO2 after O2, by 0.45 eV an atom. The model keeps such atoms on top, for another dose to remove, so a real film may be less pure, or that solid. In the model all sites are alike, and each fragment and top has the best place that was found, so on this face every site can act as the step's edge, and the terraces have no paths of their own. As the precursor lands, a ligand already lets go of much of its hold on the metal, so its binding includes that, and its first barriers aren't those of the whole molecule. Whether a search finds such a form is partly chance, and can make similar precursors' binding differ by over 2 eV. The precursor's carbon has no sink in the model's main runs, so any that stays shuts the face, and limits the growth by assumption. A lack of deposition by the precursor alone, or a window's upper end, is therefore no sign that it's stable. In the other limit, if its carbon can also become graphite with no barrier, which may be too easy, the precursor alone still stops up to 650 °C in rev-vdW-DF2. Other residues, or fragments that don't reach bare C, can still shut the face, so that is no sign of stability either. RhO2 leaves as fast as its vapour pressure in the model allows at 350 to 425 °C in RPBE. That rate is an upper bound, and the pressure can be several powers of ten off, so any etching, onset or end of growth there is unsure. At 50 °C in RPBE the cycles don't settle, but swing, and their mean is given. Such swings need the model's uniform layer, and may not be real. Near or below the simulated amounts of O*, DFT's layers rebuild the face or react, so their saturation is unsure, and a real face may go on reacting.", "rev-vdW-DF2": 275.0, "r²SCAN+rVV10": 325.0, "optB88-vdW": 300.0, "RPBE": 150.0}, {"member": "O3", "note": "In the model all sites are alike, and each fragment and top has the best place that was found, so on this face every site can act as the step's edge, and the terraces have no paths of their own. As the precursor lands, a ligand already lets go of much of its hold on the metal, so its binding includes that, and its first barriers aren't those of the whole molecule. Whether a search finds such a form is partly chance, and can make similar precursors' binding differ by over 2 eV. The precursor's carbon has no sink in the model's main runs, so any that stays shuts the face, and limits the growth by assumption. A lack of deposition by the precursor alone, or a window's upper end, is therefore no sign that it's stable. In the other limit, if its carbon can also become graphite with no barrier, which may be too easy, the precursor alone still stops up to 650 °C in rev-vdW-DF2. Other residues, or fragments that don't reach bare C, can still shut the face, so that is no sign of stability either. RhO2 leaves as fast as its vapour pressure in the model allows at 375 to 650 °C in RPBE. That rate is an upper bound, and the pressure can be several powers of ten off, so any etching, onset or end of growth there is unsure. Up to 400 °C the film is etched as RhO2 in only some functionals (375 to 400 °C in RPBE), so that may be their error. At 375 °C that gas's vapour pressure is about 1e-17 Pa in rev-vdW-DF2, 1e-23 Pa in r²SCAN+rVV10, 1e-18 Pa in optB88-vdW and 1e-5 Pa in RPBE. In rev-vdW-DF2 at 50 to 125 and 325 to 650 °C the cycles leave over 1.5 units of adsorbed oxide on each nm². It's crowded by its footprint, a rough rule on which the growth can depend strongly. Near or below the simulated amounts of O*, DFT's layers rebuild the face or react, so their saturation is unsure, and a real face may go on reacting.", "rev-vdW-DF2": 0.0, "r²SCAN+rVV10": 0.0, "optB88-vdW": 0.0, "RPBE": 0.0}, {"member": "O3 and then H2", "note": "With shared crowding, 175 K. At 275 °C rev-vdW-DF2 favours solid C after Rh(hfac)(CO)2, by 0.69 eV an atom; and RhO2 after O3, by 1.03 eV an atom. The model keeps such atoms on top, for another dose to remove, so a real film may be less pure, or that solid. In the model all sites are alike, and each fragment and top has the best place that was found, so on this face every site can act as the step's edge, and the terraces have no paths of their own. As the precursor lands, a ligand already lets go of much of its hold on the metal, so its binding includes that, and its first barriers aren't those of the whole molecule. Whether a search finds such a form is partly chance, and can make similar precursors' binding differ by over 2 eV. The precursor's carbon has no sink in the model's main runs, so any that stays shuts the face, and limits the growth by assumption. A lack of deposition by the precursor alone, or a window's upper end, is therefore no sign that it's stable. In the other limit, if its carbon can also become graphite with no barrier, which may be too easy, the precursor alone still stops up to 650 °C in rev-vdW-DF2. Other residues, or fragments that don't reach bare C, can still shut the face, so that is no sign of stability either. RhO2 leaves as fast as its vapour pressure in the model allows at 375 to 650 °C in RPBE. That rate is an upper bound, and the pressure can be several powers of ten off, so any etching, onset or end of growth there is unsure. At 175 °C in optB88-vdW the cycles don't settle, but swing, and their mean is given. Such swings need the model's uniform layer, and may not be real. Up to 400 °C the film is etched as RhO2 in only some functionals (400 °C in RPBE), so that may be their error. At 400 °C that gas's vapour pressure is about 1e-16 Pa in rev-vdW-DF2, 1e-21 Pa in r²SCAN+rVV10, 1e-17 Pa in optB88-vdW and 1e-4 Pa in RPBE. Near or below the simulated amounts of O*, DFT's layers rebuild the face or react, so their saturation is unsure, and a real face may go on reacting.", "rev-vdW-DF2": 275.0, "r²SCAN+rVV10": 325.0, "optB88-vdW": 275.0, "RPBE": 125.0}, {"member": "Si2H6", "note": "In the model all sites are alike, and each fragment and top has the best place that was found, so on this face every site can act as the step's edge, and the terraces have no paths of their own. As the precursor lands, a ligand already lets go of much of its hold on the metal, so its binding includes that, and its first barriers aren't those of the whole molecule. Whether a search finds such a form is partly chance, and can make similar precursors' binding differ by over 2 eV. The precursor's carbon has no sink in the model's main runs, so any that stays shuts the face, and limits the growth by assumption. A lack of deposition by the precursor alone, or a window's upper end, is therefore no sign that it's stable. In the other limit, if its carbon can also become graphite with no barrier, which may be too easy, the precursor alone still stops up to 650 °C in rev-vdW-DF2. Other residues, or fragments that don't reach bare C, can still shut the face, so that is no sign of stability either. Near or below the simulated amounts of Si*, DFT's layers rebuild the face or react, so their saturation is unsure, and a real face may go on reacting.", "rev-vdW-DF2": 0.0, "r²SCAN+rVV10": 0.0, "optB88-vdW": 0.0, "RPBE": 0.0}, {"member": "SiH4", "note": "In the model all sites are alike, and each fragment and top has the best place that was found, so on this face every site can act as the step's edge, and the terraces have no paths of their own. As the precursor lands, a ligand already lets go of much of its hold on the metal, so its binding includes that, and its first barriers aren't those of the whole molecule. Whether a search finds such a form is partly chance, and can make similar precursors' binding differ by over 2 eV. The precursor's carbon has no sink in the model's main runs, so any that stays shuts the face, and limits the growth by assumption. A lack of deposition by the precursor alone, or a window's upper end, is therefore no sign that it's stable. In the other limit, if its carbon can also become graphite with no barrier, which may be too easy, the precursor alone still stops up to 650 °C in rev-vdW-DF2. Other residues, or fragments that don't reach bare C, can still shut the face, so that is no sign of stability either. Near or below the simulated amounts of Si*, DFT's layers rebuild the face or react, so their saturation is unsure, and a real face may go on reacting.", "rev-vdW-DF2": 0.0, "r²SCAN+rVV10": 0.0, "optB88-vdW": 0.0, "RPBE": 0.0}], "agreement": {"margin": 25.0, "all methods but RPBE": {"on_each_member's_sign": {"agree": 7, "disagree": 0, "too_close_to_tell": 7}, "on_each_pair's_order": {"agree": 64, "disagree": 0, "too_close_to_tell": 27}}, "all methods": {"on_each_member's_sign": {"agree": 7, "disagree": 0, "too_close_to_tell": 7}, "on_each_pair's_order": {"agree": 54, "disagree": 8, "too_close_to_tell": 29}}, "r²SCAN+rVV10 against rev-vdW-DF2": {"on_each_member's_sign": {"agree": 7, "disagree": 0, "too_close_to_tell": 7}, "on_each_pair's_order": {"agree": 64, "disagree": 0, "too_close_to_tell": 27}, "mean_difference": -5.36, "mean_absolute_difference_as_percent_of_the_mean_size": 21.7, "mean_absolute_difference_in_changes_between_members_as_percent_of_their_mean_size": 28.6}, "optB88-vdW against rev-vdW-DF2": {"on_each_member's_sign": {"agree": 7, "disagree": 0, "too_close_to_tell": 7}, "on_each_pair's_order": {"agree": 64, "disagree": 0, "too_close_to_tell": 27}, "mean_difference": 3.57, "mean_absolute_difference_as_percent_of_the_mean_size": 6.7, "mean_absolute_difference_in_changes_between_members_as_percent_of_their_mean_size": 9.2}, "RPBE against rev-vdW-DF2": {"on_each_member's_sign": {"agree": 7, "disagree": 0, "too_close_to_tell": 7}, "on_each_pair's_order": {"agree": 54, "disagree": 6, "too_close_to_tell": 31}, "mean_difference": -5.36, "mean_absolute_difference_as_percent_of_the_mean_size": 38.3, "mean_absolute_difference_in_changes_between_members_as_percent_of_their_mean_size": 53.4}}}]}